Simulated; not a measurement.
{"property": "energy of slip along a plane", "host": "PtSi", "host_structure": "MnP-type", "slip": "slip by [1 0 0] on (0 1 0)", "series": ["The slip by [1 0 0] on (0 1 0) in MnP-type crystals", "Slip in MnP-type PtSi"], "definition": "It's the generalised stacking-fault energy: the excess over the perfect crystal, for each unit of area, as the crystal above a plane slips on that below. Its highest value is the unstable fault energy, and isn't a dislocation's Peierls barrier. On the straight path the atoms and the cell relax only along the normal. On the free path they also relax sideways, at right angles to the vector. No atom relaxes along the vector, and the plane keeps its smallest cell, so a lower route may exist. This slip was chosen for its wide gap and short vector, and needn't be one that the crystal uses. Where the plane has unlike gaps between its layers of atoms, the curve is for one of them, which the structure shows.", "method": "r²SCAN, with plane waves and PAW, in a leaning periodic cell of 48 atoms with no vacuum, and one slip plane in its 22 Å. The learned potential PET-MAD mapped 187 shifts, up to 2.0 Å to either side of the straight path. Its lowest route gave the free path's starts. The plane waves faded out smoothly about a cutoff of 570 eV, with Gaussian smearing of 0.2 eV, and energies are taken to zero width. It was relaxed on 6×6×2 k-points, and its energy is on 10×10×2. The DFT code's search for lower electronic states ran on each final structure, on the coarser mesh, and included magnetic ones. PBEsol, RPBE and LDA repeated the highest points as single points on r²SCAN's structures, at 330, 330 and 330 eV. The structures were scaled by 0.997 for PBEsol, 1.012 for RPBE and 0.991 for LDA, which brings the pure host to that functional's own volume. There is no spin–orbit coupling, and no vibration or temperature. Neighbours are listed out to 2.95 Å, or to 1.22 times the nearest one's distance if that is more.", "known_errors": "The energy of slip hasn't been checked against measurements. Cells half as long again moved six curves' tops by 0.3% on average. A search on a wider grid, with about four times the points, found no lower unbroken path for any of 20 curves drawn at random.", "geometry_r2SCAN": {"vector_in_the_printed_cells_ang": [-5.617, 0.0, 0.0], "its_length_ang": 5.617, "gap_between_the_atomic_planes_ang": 1.805}, "straight_path": {"highest_energy_mJ_per_m2": {"r2SCAN": 1800, "PBEsol": 1805, "RPBE": 1569, "LDA": 1876}, "agreement": "The methods agree on the sign. They span 307, or 17% of their mean size.", "its_share_of_the_vector": 0.34, "steepest_slope_r2SCAN_GPa": 15.21, "curve_r2SCAN": {"share_of_the_vector": [0.062, 0.125, 0.188, 0.25, 0.312, 0.34, 0.375, 0.438, 0.5, 0.562, 0.625, 0.688, 0.75, 0.812, 0.875, 0.938], "energy_mJ_per_m2": [129, 442, 913, 1429, 1762, 1800, 1759, 1531, 1232, 988, 861, 858, 938, 966, 683, 208], "restoring_stress_GPa": [6.46, 11.29, 14.87, 13.22, 4.77, 0.46, -3.9, -8.1, -8.27, -5.54, -1.78, 1.45, 2.42, -2.52, -12.38, -11.87], "expansion_along_the_normal_ang": [0.05, 0.1, 0.15, 0.2, 0.23, 0.23, 0.23, 0.25, 0.29, 0.34, 0.36, 0.37, 0.35, 0.28, 0.15, 0.03], "shortest_distance_across_the_plane_ang": ["Pt–Si 2.40", "Pt–Si 2.41", "Si–Pt 2.46", "Si–Si 2.44", "Si–Si 2.40", "Si–Si 2.38", "Si–Si 2.38", "Si–Si 2.41", "Si–Si 2.50", "Pt–Si 2.44", "Pt–Si 2.41", "Si–Pt 2.41", "Pt–Si 2.42", "Si–Pt 2.42", "Pt–Si 2.40", "Si–Pt 2.45"]}, "at_the_highest_point_r2SCAN": {"on_the_coarser_mesh_mJ_per_m2": 1806, "nearest_inequivalent_atoms": [{"element": "Pt", "height_ang": -4.62, "neighbours_ang": "1 Si at 2.416, 1 Si at 2.433, 1 Si at 2.475, 1 Si at 2.535, 1 Si at 2.661, 1 Si at 2.700, 2 Pt at 2.887, 1 Pt at 2.910, 1 Pt at 2.938", "bader_charge_e": -1.14}, {"element": "Pt", "height_ang": -2.84, "neighbours_ang": "1 Si at 2.412, 1 Si at 2.417, 1 Si at 2.426, 1 Si at 2.536, 1 Si at 2.643, 1 Si at 2.655, 2 Pt at 2.887, 1 Pt at 2.910, 1 Pt at 2.915", "bader_charge_e": -1.19}, {"element": "Si", "height_ang": -2.77, "neighbours_ang": "1 Pt at 2.367, 1 Pt at 2.417, 1 Pt at 2.475, 1 Pt at 2.536, 1 Pt at 2.602, 1 Pt at 2.700, 1 Si at 2.793, 1 Si at 2.901", "bader_charge_e": 1.29}, {"element": "Si", "height_ang": -1.08, "neighbours_ang": "1 Si at 2.382, 2 Pt at 2.414, 1 Pt at 2.535, 1 Pt at 2.643, 1 Pt at 2.706, 1 Si at 2.793, 1 Pt at 2.921", "bader_charge_e": 0.88}, {"element": "Pt", "height_ang": -1.06, "neighbours_ang": "1 Si at 2.367, 1 Si at 2.416, 1 Si at 2.535, 1 Si at 2.602, 1 Si at 2.706, 2 Pt at 2.887, 1 Pt at 2.915, 1 Si at 2.921", "bader_charge_e": -1.04}, {"element": "Pt", "height_ang": 2.86, "neighbours_ang": "1 Si at 2.412, 1 Si at 2.417, 1 Si at 2.426, 1 Si at 2.536, 1 Si at 2.643, 1 Si at 2.655, 2 Pt at 2.887, 1 Pt at 2.910, 1 Pt at 2.915", "bader_charge_e": -1.19}], "cell_ang": [[5.617, 0.0, 0.0], [0.0, 5.951, 0.0], [-1.91, 0.0, 21.891]], "atoms_ang": ["Pt 2.769 4.128 0.784", "Pt -0.039 4.798 0.784", "Si 3.806 0.490 0.791", "Si 0.998 2.485 0.791", "Pt 0.039 1.153 2.596", "Pt 2.847 1.823 2.596", "Si 4.619 3.466 2.588", "Si 1.810 5.461 2.588", "Pt 2.769 4.128 4.384", "Pt -0.039 4.798 4.384", "Si 3.806 0.490 4.408", "Si 0.998 2.485 4.408", "Pt 0.039 1.153 6.203", "Pt 2.847 1.823 6.203", "Si 4.619 3.466 6.192", "Si 1.810 5.461 6.192", "Pt 2.769 4.128 7.978", "Pt -0.039 4.798 7.978", "Si 3.806 0.490 8.055", "Si 0.998 2.485 8.055", "Pt 0.039 1.153 9.761", "Pt 2.847 1.823 9.761", "Si 4.619 3.466 9.746", "Si 1.810 5.461 9.746", "Pt 0.860 4.128 11.900", "Pt 3.668 4.798 11.900", "Si 1.897 0.490 11.915", "Si -0.912 2.485 11.915", "Pt 3.746 1.153 13.682", "Pt 0.938 1.823 13.682", "Si 2.709 3.466 13.605", "Si -0.099 5.461 13.605", "Pt 0.860 4.128 15.457", "Pt 3.668 4.798 15.457", "Si 1.897 0.490 15.468", "Si -0.912 2.485 15.468", "Pt 3.746 1.153 17.276", "Pt 0.938 1.823 17.276", "Si 2.709 3.466 17.253", "Si -0.099 5.461 17.253", "Pt 0.860 4.128 19.065", "Pt 3.668 4.798 19.065", "Si 1.897 0.490 19.073", "Si -0.912 2.485 19.073", "Pt 3.746 1.153 20.876", "Pt 0.938 1.823 20.876", "Si 2.709 3.466 20.869", "Si -0.099 5.461 20.869"]}}, "free_path": "It leapt 2.0 Å sideways between two points, past a ridge that wasn't calculated, so it gives no barrier.", "perfect_crystal_r2SCAN": {"space_group": "Pnma (62)", "unstrained_cell_to_which_the_indices_refer": {"a_ang": 5.617, "b_ang": 3.61, "c_ang": 5.951, "alpha": 90.0, "beta": 90.0, "gamma": 90.0}, "bulk_modulus_at_fixed_shape_and_sites_GPa": 212, "atoms": [{"element": "Pt", "neighbours_ang": "1 Si at 2.416, 2 Si at 2.440, 1 Si at 2.535, 2 Si at 2.668, 2 Pt at 2.887, 2 Pt at 2.929", "bader_charge_e": -1.17}, {"element": "Si", "neighbours_ang": "1 Pt at 2.416, 2 Pt at 2.440, 1 Pt at 2.535, 2 Pt at 2.668, 2 Si at 2.864", "bader_charge_e": 1.17}]}, "run_times": ["r²SCAN relaxation of the perfect crystal, in the DFT code (8 atoms): 153 s on 8 vCPUs (AMD EPYC).", "a search of paths of slip on the learned potential PET-MAD (32 atoms): 80 s on 16 vCPUs (AMD EPYC).", "r²SCAN single points of the perfect crystal, in the DFT code (48 atoms): 230 s on 8 vCPUs (AMD EPYC).", "r²SCAN relaxations and single points along a slip, in the DFT code, 32 runs (48 atoms): 237 to 1,262 s each on 16 vCPUs (AMD EPYC).", "PBEsol search for the perfect crystal's volume, in the DFT code (8 atoms): 27 s on 8 vCPUs (AMD EPYC).", "PBEsol single points on r²SCAN's structures, in the DFT code (48 atoms): 165 s on 16 vCPUs (AMD EPYC).", "RPBE search for the perfect crystal's volume, in the DFT code (8 atoms): 31 s on 8 vCPUs (AMD EPYC).", "RPBE single points on r²SCAN's structures, in the DFT code (48 atoms): 166 s on 16 vCPUs (AMD EPYC).", "LDA search for the perfect crystal's volume, in the DFT code (8 atoms): 22 s on 8 vCPUs (AMD EPYC).", "LDA single points on r²SCAN's structures, in the DFT code (48 atoms): 164 s on 16 vCPUs (AMD EPYC)."]}